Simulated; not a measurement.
{"material": "Fm-3m SrF₂(110) on P2₁2₁2₁ As₂O₅(100)", "family": "junctions of semiconductors and insulators", "design": {"substrate": "As2O5", "film": "SrF2", "fit": 1}, "method": "One abrupt interface between two stoichiometric slabs in vacuum, at 0 K, with the film strained to the substrate. Indices are on the axes of each space group's standard setting. Each crystal was relaxed beforehand in r²SCAN+rVV10 in VASP. The learned potential PET-MAD ranked its faces and endings, and with D3 chose the arrangement, and but for magnetic metals and some other magnets set the film's thinning and inner displacements and each slab's far face, which DFT holds as they are. r²SCAN+rVV10 in our DFT code (PAW, 480 eV, dipole correction) relaxed up to 6 Å on each side of the interface, and the same atoms of each slab alone, for up to three pairs of endings. The values are those of the pair with the highest work of separation less the cost of its two cuts, which is the potential's less what the bare slabs gain in DFT. Band edges are those of the unstrained bulk crystals in HSE06, plus any spin–orbit shift from r²SCAN in VASP, lined up by the atoms' potentials in each slab's middle, and followed to the interface along any field there.", "check_against_measurements": {"summary": "The valence offsets were compared with published measurements on 103 pairs, whatever face was measured, and the conduction offsets on 40, many of them derived from measured gaps. They were 0.91 and 0.93 eV off (root mean square). Half of the valence offsets were within 0.38 eV, but 19 missed by over 1 eV, and the worst by 3.9 eV. Sorted afterwards, those with a face that is said to be made neutral by a partly filled plane, or with a warning of a field, did no better than predicting no change, and those with a gap of over 6 eV were about 1.2 eV off. The work and the dipole are unchecked. About a fifth of the library was added after this comparison: most of its magnets, ordered alloys and semimetals, every crystal of over 24 atoms, and those with Pr, Nd or a noble gas.", "properties": {"valence offset": {"bar": "missed, with a mean error in a change of 0.92 eV, against a bar of 0.35 and 1.76 for predicting no change", "least_change_taken_as_resolved": "0.95 eV"}, "conduction offset": {"bar": "missed, with a mean error in a change of 0.70 eV, against a bar of 0.35 and 1.42 for predicting no change", "least_change_taken_as_resolved": "0.95 eV"}}}, "known_limit": "Our DFT code often warns that a k-mesh, which is shifted off Γ, lacks the crystal's symmetry. For 107 bulk crystals with that warning, the HSE06 gaps were within 0.1 eV of VASP's. Its effect on the slabs is untested.", "warnings": ["Only those faces of As₂O₅ that have small cells were tried, so it may have one of lower energy.", "Nothing tests how far the two crystals would react in time, or whether this interface could be grown. Other faces, endings or oxygen contents can give very different values."], "caution": "Some of these results are doubtful; see the notes after them.", "substrate": {"formula": "As2O5", "space_group": "P2_12_12_1", "lattice_lengths_A": [4.635, 8.477, 8.655], "face": "(100)", "cells_in_the_ending": 1, "outer_planes_before_relaxing": "O, O₂ at 0.8 Å, As₂O at 1.2 Å, O at 1.4 Å (the cut goes through a plane of As₂O₃, and leaves it partly filled, with As₂O₂)", "on_the_relaxed_bare_face": "each element's outermost atom lies at a depth of 0.0 Å for O and 1.2 Å for As", "hse06_gap_eV": 3.79, "r2scan_rvv10_gap_without_spin_orbit_coupling_eV": 2.52, "spin_orbit_coupling_included": true, "bare_ionisation_energy_eV": 9.83, "bare_electron_affinity_eV": 6.04}, "film": {"formula": "SrF2", "space_group": "Fm-3m", "lattice_lengths_A": [5.774, 5.774, 5.774], "face": "(110)", "cells_in_the_ending": 1, "outer_planes_before_relaxing": "SrF₂, SrF₂ at 2.0 Å", "on_the_relaxed_bare_face": "each element's outermost atom lies at a depth of 0.0 Å for F and 0.1 Å for Sr", "note": "The lattice lengths are the unstrained crystal's, and the bare levels the strained film's.", "hse06_gap_eV": 9.07, "r2scan_rvv10_gap_without_spin_orbit_coupling_eV": 7.5, "spin_orbit_coupling_included": true, "bare_ionisation_energy_eV": 8.47, "bare_electron_affinity_eV": -0.61}, "fit": "6 cells of SrF₂(110) on 2 of As₂O₅(100), with [1-10] along [010], in 146.7 Å² and 386 atoms; the film is strained by +3.8% and −0.1% in the plane and −1.6% along its normal", "values": {"valence_offset_eV": -0.38, "conduction_offset_eV": 4.9, "work_of_separation_J_per_m2": 0.18, "shortest_distance_across_A": 1.46, "interface_dipole_eV": -1.74, "alignment": "straddling (type I), with the lower conduction edge in As₂O₅ and the higher valence edge in As₂O₅"}, "standard_errors": {"valence_offset_eV": 0.06, "conduction_offset_eV": 0.06, "interface_dipole_eV": 0.06}, "definitions": {"valence_offset_eV": "The film's valence edge less the substrate's.", "conduction_offset_eV": "The film's conduction edge less the substrate's.", "work_of_separation_J_per_m2": "The energy to part the interface into two relaxed slabs, with the film still strained.", "shortest_distance_across_A": "The shortest distance between an atom of the substrate and one of the film.", "interface_dipole_eV": "How far joining raises the film's levels against the substrate's, from where a common vacuum level puts them.", "standard_errors": "Rough allowances for tied endings, a field in a slab, charge in r²SCAN's bands or a semimetal's gap on the k-mesh. They aren't statistical, and leave out the method's own error."}, "search": ["the learned potential PET-MAD, with D3's dispersion, relaxed 30 placings of 3 pairs of endings, and has a work of separation of 0.35 J/m² for this one", "As₂O₅ ends, before relaxing and in one cell of its face, in O, O₂ at 0.8 Å, As₂O at 1.2 Å, O at 1.4 Å (the cut goes through a plane of As₂O₃, and leaves it partly filled, with As₂O₂)", "SrF₂ ends, before relaxing and in one cell of its face, in SrF₂, SrF₂ at 2.0 Å"], "other_endings": ["in the same DFT with As₂O₅ ending in AsO, AsO₂ at 1.2 Å, O at 1.4 Å, O at 1.8 Å (the cut goes through a plane of As₂O₃, and leaves it partly filled, with AsO), which ranks 0.05 J/m² behind: valence offset −1.34 eV, conduction offset +3.94 eV, dipole −1.99 eV and work of separation 0.20 J/m², with a bare ionisation energy of 9.11 eV for As₂O₅ and F–As nearest across (its joined cell's furthest atom, of F, moved 1.37 Å; less sure, for a field in a slab, next to no gap in the joined cell and a rearranged joined cell)", "in the same DFT with As₂O₅ ending in AsO, O₂ at 0.9 Å, AsO₂ at 1.3 Å, AsO₂ at 2.2 Å (the cut goes through a plane of As₂O₃, and leaves it partly filled, with AsO), which ranks 0.11 J/m² behind: valence offset −1.64 eV, conduction offset +3.65 eV, dipole −2.15 eV and work of separation 0.11 J/m², with a bare ionisation energy of 8.98 eV for As₂O₅ and F–As nearest across (its joined cell's furthest atom, of F, moved 1.30 Å; less sure, for a field in a slab, next to no gap in the joined cell, a rearranged joined cell and the start of a reaction or of mixing)"], "bonding": "shortest distance across 1.46 Å (F–O, the film's atom first); contacts within 1.17 times their covalent radii and 0.7 Å of both atoms' shortest: Sr–O 4.1 per nm² at 2.47–3.03 Å, Sr–As 0.7 per nm² at 3.41 Å", "structure": {"cell_A": [[8.477, 0.0, 0.0], [0.0, 17.311, 0.0], [0.0, 0.0, 50.4]], "symbols": "O O O As As O O O O As As O O O O O O As As O O O O As As O O O O O O As As O O O O As As O O O O O O As As O O O O As As O O O O O O As As O O O O As As O O O O O O As As O O O O As As O O O O O O As As O O O O As As O O O O O O As As O O O O As As O O O O O O As As O O O O As As O O O O O O As As O O O O As As O O O O O O As As O O O O As As O O O O O O As As O O O O As As O O O O O O As As O O O O As As O O O O O O As As O O O O As As O O O O O O As As O O O O As As O O O O O O As As O O O O As As O O O Sr F F Sr F F Sr F F Sr F F Sr F F Sr F F Sr F F Sr F F Sr F F Sr F F Sr F F Sr F F Sr F F Sr F F Sr F F Sr F F Sr F F Sr F F Sr F F Sr F F Sr F F Sr F F Sr F F Sr F F Sr F F Sr F F Sr F F Sr F F Sr F F Sr F F Sr F F Sr F F Sr F F Sr F F Sr F F Sr F F Sr F F Sr F F Sr F F Sr F F Sr F F Sr F F Sr F F Sr F F Sr F F Sr F F Sr F F Sr F F Sr F F Sr F F Sr F F Sr F F Sr F F Sr F F", "substrate_atoms": 224, "positions_from_the_learned_potential_A": [[7.46, 2.21, 6.55], [1.59, 1.24, 7.44], [4.35, 1.17, 7.49], [5.56, 5.02, 7.81], [8.32, 1.66, 7.78], [1.89, 8.5, 7.64], [8.01, 0.11, 8.51], [4.28, 3.91, 8.41], [6.88, 4.63, 8.89], [4.47, 2.19, 8.72], [1.03, 7.98, 9.14], [4.97, 6.49, 8.77], [0.09, 2.74, 9.11], [6.08, 2.09, 9.38], [2.28, 6.63, 9.39], [8.32, 6.82, 9.72], [3.3, 2.15, 10.0], [7.14, 3.34, 10.1], [3.88, 6.78, 10.02], [1.43, 0.4, 10.38], [4.11, 8.43, 10.36], [8.43, 4.38, 10.98], [5.78, 3.91, 11.15], [8.2, 6.02, 11.23], [2.97, 0.9, 11.25], [7.52, 2.02, 11.33], [4.02, 5.79, 11.37], [6.59, 6.43, 11.59], [1.92, 2.17, 12.06], [4.45, 1.44, 12.17], [0.96, 6.45, 12.27], [5.52, 5.15, 12.39], [0.28, 1.87, 12.45], [2.69, 8.3, 12.53], [0.04, 0.21, 12.73], [4.28, 4.12, 13.21], [6.92, 4.7, 13.42], [4.52, 2.46, 13.51], [1.29, 7.8, 13.54], [5.16, 6.54, 13.6], [0.18, 2.88, 13.78], [6.15, 2.18, 13.93], [2.33, 6.5, 14.33], [8.29, 7.21, 14.48], [3.31, 2.22, 14.66], [7.19, 3.48, 14.72], [3.96, 6.78, 14.75], [1.56, 0.37, 14.84], [4.2, 8.45, 15.05], [8.44, 4.53, 15.53], [5.79, 3.96, 15.74], [8.2, 6.2, 15.83], [2.95, 0.85, 15.86], [7.55, 2.11, 15.91], [4.06, 5.78, 16.1], [6.56, 6.48, 16.25], [1.91, 2.15, 16.65], [4.42, 1.45, 16.8], [0.92, 6.44, 16.98], [5.53, 5.18, 17.04], [0.28, 1.87, 17.07], [2.68, 8.29, 17.16], [0.04, 0.21, 17.36], [4.28, 4.12, 17.85], [6.92, 4.7, 18.06], [4.52, 2.46, 18.15], [1.29, 7.8, 18.17], [5.16, 6.54, 18.23], [0.18, 2.88, 18.42], [6.15, 2.18, 18.57], [2.33, 6.5, 18.96], [8.29, 7.21, 19.11], [3.31, 2.22, 19.3], [7.19, 3.48, 19.35], [3.96, 6.78, 19.38], [1.56, 0.37, 19.47], [4.2, 8.45, 19.68], [8.43, 4.55, 20.12], [5.8, 3.98, 20.36], [8.17, 6.2, 20.45], [2.94, 0.84, 20.52], [7.59, 2.15, 20.59], [4.05, 5.76, 20.71], [6.55, 6.49, 20.88], [1.9, 2.13, 21.31], [4.42, 1.43, 21.44], [0.93, 6.37, 21.55], [5.52, 5.18, 21.7], [0.27, 1.82, 21.76], [2.69, 8.2, 21.71], [0.07, 0.15, 21.93], [4.35, 4.04, 22.5], [6.99, 4.72, 22.62], [4.7, 2.39, 22.8], [1.32, 7.7, 22.77], [5.12, 6.46, 22.92], [0.26, 2.73, 23.21], [6.33, 2.17, 23.08], [2.38, 6.41, 23.48], [8.37, 7.23, 23.72], [3.67, 2.11, 24.12], [7.38, 3.67, 23.96], [3.94, 6.45, 24.19], [1.65, 0.35, 23.97], [4.2, 8.11, 24.66], [0.21, 4.7, 24.63], [6.46, 3.44, 25.29], [8.42, 6.36, 25.22], [2.95, 0.74, 25.07], [4.08, 5.33, 25.35], [6.92, 6.53, 25.85], [1.31, 6.73, 26.08], [7.46, 10.87, 6.55], [1.59, 9.89, 7.44], [4.35, 9.82, 7.49], [5.56, 13.67, 7.81], [8.32, 10.32, 7.78], [1.89, 17.15, 7.64], [8.01, 8.76, 8.51], [4.28, 12.56, 8.41], [6.88, 13.29, 8.89], [4.47, 10.85, 8.72], [1.03, 16.63, 9.14], [4.97, 15.15, 8.77], [0.09, 11.39, 9.11], [6.08, 10.74, 9.38], [2.28, 15.28, 9.39], [8.32, 15.47, 9.72], [3.3, 10.81, 10.0], [7.14, 11.99, 10.1], [3.88, 15.43, 10.02], [1.43, 9.05, 10.38], [4.11, 17.08, 10.36], [8.43, 13.03, 10.98], [5.78, 12.57, 11.15], [8.2, 14.68, 11.23], [2.97, 9.56, 11.25], [7.52, 10.68, 11.33], [4.02, 14.44, 11.37], [6.59, 15.09, 11.59], [1.92, 10.83, 12.06], [4.45, 10.09, 12.17], [0.96, 15.1, 12.27], [5.52, 13.81, 12.39], [0.28, 10.52, 12.45], [2.69, 16.96, 12.53], [0.04, 8.86, 12.73], [4.28, 12.78, 13.21], [6.92, 13.35, 13.42], [4.52, 11.11, 13.51], [1.29, 16.46, 13.54], [5.16, 15.2, 13.6], [0.18, 11.54, 13.78], [6.15, 10.83, 13.93], [2.33, 15.16, 14.33], [8.29, 15.86, 14.48], [3.31, 10.87, 14.66], [7.19, 12.13, 14.72], [3.96, 15.44, 14.75], [1.56, 9.02, 14.84], [4.2, 17.1, 15.05], [8.44, 13.19, 15.53], [5.79, 12.61, 15.74], [8.2, 14.85, 15.83], [2.95, 9.51, 15.86], [7.55, 10.77, 15.91], [4.06, 14.43, 16.1], [6.56, 15.13, 16.25], [1.91, 10.81, 16.65], [4.42, 10.1, 16.8], [0.92, 15.09, 16.98], [5.53, 13.84, 17.04], [0.28, 10.53, 17.07], [2.68, 16.94, 17.16], [0.04, 8.86, 17.36], [4.28, 12.78, 17.85], [6.92, 13.35, 18.06], [4.52, 11.11, 18.15], [1.29, 16.46, 18.17], [5.16, 15.2, 18.23], [0.18, 11.54, 18.42], [6.15, 10.83, 18.57], [2.33, 15.16, 18.96], [8.29, 15.86, 19.11], [3.31, 10.87, 19.3], [7.19, 12.13, 19.35], [3.96, 15.44, 19.38], [1.56, 9.02, 19.47], [4.2, 17.1, 19.68], [8.44, 13.19, 20.14], [5.82, 12.62, 20.4], [8.2, 14.85, 20.45], [2.94, 9.49, 20.52], [7.59, 10.78, 20.56], [4.06, 14.39, 20.69], [6.59, 15.12, 20.91], [1.9, 10.78, 21.31], [4.39, 10.07, 21.46], [1.0, 15.05, 21.49], [5.52, 13.85, 21.72], [0.27, 10.46, 21.74], [2.71, 16.9, 21.74], [0.07, 8.8, 21.91], [4.31, 12.7, 22.5], [6.92, 13.37, 22.77], [4.66, 11.05, 22.8], [1.34, 16.35, 22.77], [5.09, 15.18, 22.85], [0.25, 11.36, 23.18], [6.3, 10.83, 23.03], [2.41, 15.07, 23.45], [8.38, 15.77, 23.64], [3.72, 10.75, 24.17], [7.35, 12.2, 24.0], [3.97, 15.13, 24.18], [1.68, 9.03, 23.92], [4.18, 16.79, 24.69], [0.15, 13.26, 24.7], [6.64, 11.7, 25.39], [8.42, 14.93, 25.17], [2.97, 9.32, 25.05], [4.22, 13.99, 25.29], [6.92, 15.2, 25.76], [1.33, 15.37, 25.94], [6.16, 10.63, 43.73], [8.28, 9.3, 43.85], [8.28, 6.18, 43.85], [8.28, 7.74, 41.95], [6.16, 6.33, 41.86], [6.16, 9.16, 41.86], [6.16, 10.63, 39.85], [8.28, 9.21, 39.89], [8.28, 6.28, 39.89], [8.28, 7.74, 37.86], [6.16, 6.32, 37.86], [6.16, 9.16, 37.86], [6.16, 10.63, 35.85], [8.28, 9.21, 35.85], [8.28, 6.28, 35.85], [8.28, 7.74, 33.85], [6.16, 6.32, 33.85], [6.16, 9.16, 33.85], [6.15, 10.6, 31.78], [8.27, 9.18, 31.84], [8.3, 6.29, 31.88], [8.26, 7.71, 29.69], [6.12, 6.47, 29.96], [6.14, 9.25, 29.74], [6.2, 10.72, 27.73], [8.31, 9.32, 27.85], [8.21, 5.77, 28.35], [6.16, 4.86, 43.73], [8.28, 3.53, 43.85], [8.28, 0.41, 43.85], [8.28, 1.97, 41.95], [6.16, 0.56, 41.86], [6.16, 3.38, 41.86], [6.16, 4.86, 39.85], [8.28, 3.44, 39.89], [8.28, 0.51, 39.89], [8.28, 1.97, 37.86], [6.16, 0.55, 37.86], [6.16, 3.39, 37.86], [6.16, 4.86, 35.85], [8.28, 3.44, 35.85], [8.28, 0.51, 35.85], [8.28, 1.97, 33.85], [6.16, 0.55, 33.85], [6.16, 3.39, 33.85], [6.17, 4.87, 31.72], [8.27, 3.43, 31.84], [8.27, 0.53, 31.86], [8.29, 2.04, 29.63], [6.11, 0.56, 29.82], [6.18, 3.43, 29.7], [6.07, 4.79, 27.53], [0.12, 3.28, 27.63], [8.24, 0.39, 27.92], [6.16, 16.4, 43.73], [8.28, 15.07, 43.85], [8.28, 11.95, 43.85], [8.28, 13.51, 41.95], [6.16, 12.1, 41.86], [6.16, 14.93, 41.86], [6.16, 16.4, 39.85], [8.28, 14.98, 39.89], [8.28, 12.05, 39.89], [8.28, 13.51, 37.86], [6.16, 12.1, 37.86], [6.16, 14.93, 37.86], [6.16, 16.4, 35.85], [8.28, 14.98, 35.85], [8.28, 12.05, 35.85], [8.28, 13.51, 33.85], [6.16, 12.1, 33.85], [6.16, 14.93, 33.85], [6.15, 16.43, 31.8], [8.27, 15.0, 31.93], [8.27, 12.0, 31.94], [8.25, 13.47, 29.89], [6.17, 12.08, 29.85], [6.12, 14.87, 29.97], [6.13, 16.31, 27.87], [8.24, 15.12, 28.29], [8.33, 11.99, 27.99], [1.92, 10.63, 43.73], [4.04, 9.3, 43.85], [4.04, 6.18, 43.85], [4.04, 7.74, 41.95], [1.92, 6.33, 41.86], [1.92, 9.16, 41.86], [1.92, 10.63, 39.85], [4.04, 9.21, 39.89], [4.04, 6.28, 39.89], [4.04, 7.74, 37.86], [1.92, 6.32, 37.86], [1.92, 9.16, 37.86], [1.92, 10.63, 35.85], [4.04, 9.21, 35.85], [4.04, 6.28, 35.85], [4.04, 7.74, 33.85], [1.92, 6.32, 33.85], [1.92, 9.16, 33.85], [1.92, 10.6, 31.84], [4.05, 9.2, 31.86], [4.03, 6.28, 31.89], [4.05, 7.77, 29.7], [1.96, 6.4, 29.85], [1.94, 9.2, 29.85], [1.89, 10.69, 27.98], [3.98, 9.26, 27.67], [4.09, 6.13, 28.04], [1.92, 4.86, 43.73], [4.04, 3.53, 43.85], [4.04, 0.41, 43.85], [4.04, 1.97, 41.95], [1.92, 0.56, 41.86], [1.92, 3.38, 41.86], [1.92, 4.86, 39.85], [4.04, 3.44, 39.89], [4.04, 0.51, 39.89], [4.04, 1.97, 37.86], [1.92, 0.55, 37.86], [1.92, 3.39, 37.86], [1.92, 4.86, 35.85], [4.04, 3.44, 35.85], [4.04, 0.51, 35.85], [4.04, 1.97, 33.85], [1.92, 0.55, 33.85], [1.92, 3.39, 33.85], [1.92, 4.88, 31.76], [4.07, 3.43, 31.84], [4.04, 0.52, 31.87], [4.04, 1.99, 29.68], [1.93, 0.6, 29.93], [1.96, 3.42, 29.84], [1.99, 4.87, 27.77], [4.0, 3.43, 27.79], [3.96, 0.43, 27.76], [1.92, 16.4, 43.73], [4.04, 15.07, 43.85], [4.04, 11.95, 43.85], [4.04, 13.51, 41.95], [1.92, 12.1, 41.86], [1.92, 14.93, 41.86], [1.92, 16.4, 39.85], [4.04, 14.98, 39.89], [4.04, 12.05, 39.89], [4.04, 13.51, 37.86], [1.92, 12.1, 37.86], [1.92, 14.93, 37.86], [1.92, 16.4, 35.85], [4.04, 14.98, 35.85], [4.04, 12.05, 35.85], [4.04, 13.51, 33.85], [1.92, 12.1, 33.85], [1.92, 14.93, 33.85], [1.92, 16.42, 31.84], [4.04, 15.0, 31.93], [4.05, 12.02, 31.91], [4.05, 13.48, 29.82], [1.91, 12.09, 29.95], [1.92, 14.85, 30.03], [1.86, 16.33, 28.09], [4.01, 15.14, 28.16], [4.01, 11.89, 28.02]], "relaxed_positions_A": [[7.46, 2.21, 6.55], [1.59, 1.24, 7.44], [4.35, 1.17, 7.49], [5.56, 5.02, 7.81], [8.32, 1.66, 7.78], [1.89, 8.5, 7.64], [8.01, 0.11, 8.51], [4.28, 3.91, 8.41], [6.88, 4.63, 8.89], [4.47, 2.19, 8.72], [1.03, 7.98, 9.14], [4.97, 6.49, 8.77], [0.09, 2.74, 9.11], [6.08, 2.09, 9.38], [2.28, 6.63, 9.39], [8.32, 6.82, 9.72], [3.3, 2.15, 10.0], [7.14, 3.34, 10.1], [3.88, 6.78, 10.02], [1.43, 0.4, 10.38], [4.11, 8.43, 10.36], [8.43, 4.38, 10.98], [5.78, 3.91, 11.15], [8.2, 6.02, 11.23], [2.97, 0.9, 11.25], [7.52, 2.02, 11.33], [4.02, 5.79, 11.37], [6.59, 6.43, 11.59], [1.92, 2.17, 12.06], [4.45, 1.44, 12.17], [0.96, 6.45, 12.27], [5.52, 5.15, 12.39], [0.28, 1.87, 12.45], [2.69, 8.3, 12.53], [0.04, 0.21, 12.73], [4.28, 4.12, 13.21], [6.92, 4.7, 13.42], [4.52, 2.46, 13.51], [1.29, 7.8, 13.54], [5.16, 6.54, 13.6], [0.18, 2.88, 13.78], [6.15, 2.18, 13.93], [2.33, 6.5, 14.33], [8.29, 7.21, 14.48], [3.31, 2.22, 14.66], [7.19, 3.48, 14.72], [3.96, 6.78, 14.75], [1.56, 0.37, 14.84], [4.2, 8.45, 15.05], [8.44, 4.53, 15.53], [5.79, 3.96, 15.74], [8.2, 6.2, 15.83], [2.95, 0.85, 15.86], [7.55, 2.11, 15.91], [4.06, 5.78, 16.1], [6.56, 6.48, 16.25], [1.91, 2.15, 16.65], [4.42, 1.45, 16.8], [0.92, 6.44, 16.98], [5.53, 5.18, 17.04], [0.28, 1.87, 17.07], [2.68, 8.29, 17.16], [0.04, 0.21, 17.36], [4.28, 4.12, 17.85], [6.92, 4.7, 18.06], [4.52, 2.46, 18.15], [1.29, 7.8, 18.17], [5.16, 6.54, 18.23], [0.18, 2.88, 18.42], [6.15, 2.18, 18.57], [2.33, 6.5, 18.96], [8.29, 7.21, 19.11], [3.31, 2.22, 19.3], [7.19, 3.48, 19.35], [3.96, 6.78, 19.38], [1.56, 0.37, 19.47], [4.2, 8.45, 19.68], [8.42, 4.55, 20.14], [5.8, 3.96, 20.39], [8.17, 6.2, 20.45], [2.95, 0.83, 20.5], [7.58, 2.14, 20.59], [4.05, 5.75, 20.71], [6.55, 6.49, 20.9], [1.91, 2.12, 21.32], [4.41, 1.42, 21.46], [0.9, 6.38, 21.59], [5.5, 5.2, 21.69], [0.29, 1.77, 21.71], [2.7, 8.22, 21.72], [0.08, 0.12, 21.9], [4.32, 4.06, 22.5], [6.94, 4.73, 22.71], [4.62, 2.41, 22.79], [1.33, 7.73, 22.76], [5.1, 6.48, 22.91], [0.22, 2.65, 23.19], [6.26, 2.18, 23.1], [2.34, 6.45, 23.53], [8.33, 7.28, 23.74], [3.63, 2.14, 24.13], [7.33, 3.53, 23.91], [3.94, 6.47, 24.18], [1.64, 0.33, 23.96], [4.19, 8.13, 24.68], [0.22, 4.65, 24.57], [6.61, 3.34, 25.37], [8.25, 6.22, 25.05], [2.92, 0.75, 25.08], [4.05, 5.34, 25.33], [6.92, 6.46, 25.93], [1.28, 6.56, 26.03], [7.46, 10.87, 6.55], [1.59, 9.89, 7.44], [4.35, 9.82, 7.49], [5.56, 13.67, 7.81], [8.32, 10.32, 7.78], [1.89, 17.15, 7.64], [8.01, 8.76, 8.51], [4.28, 12.56, 8.41], [6.88, 13.29, 8.89], [4.47, 10.85, 8.72], [1.03, 16.63, 9.14], [4.97, 15.15, 8.77], [0.09, 11.39, 9.11], [6.08, 10.74, 9.38], [2.28, 15.28, 9.39], [8.32, 15.47, 9.72], [3.3, 10.81, 10.0], [7.14, 11.99, 10.1], [3.88, 15.43, 10.02], [1.43, 9.05, 10.38], [4.11, 17.08, 10.36], [8.43, 13.03, 10.98], [5.78, 12.57, 11.15], [8.2, 14.68, 11.23], [2.97, 9.56, 11.25], [7.52, 10.68, 11.33], [4.02, 14.44, 11.37], [6.59, 15.09, 11.59], [1.92, 10.83, 12.06], [4.45, 10.09, 12.17], [0.96, 15.1, 12.27], [5.52, 13.81, 12.39], [0.28, 10.52, 12.45], [2.69, 16.96, 12.53], [0.04, 8.86, 12.73], [4.28, 12.78, 13.21], [6.92, 13.35, 13.42], [4.52, 11.11, 13.51], [1.29, 16.46, 13.54], [5.16, 15.2, 13.6], [0.18, 11.54, 13.78], [6.15, 10.83, 13.93], [2.33, 15.16, 14.33], [8.29, 15.86, 14.48], [3.31, 10.87, 14.66], [7.19, 12.13, 14.72], [3.96, 15.44, 14.75], [1.56, 9.02, 14.84], [4.2, 17.1, 15.05], [8.44, 13.19, 15.53], [5.79, 12.61, 15.74], [8.2, 14.85, 15.83], [2.95, 9.51, 15.86], [7.55, 10.77, 15.91], [4.06, 14.43, 16.1], [6.56, 15.13, 16.25], [1.91, 10.81, 16.65], [4.42, 10.1, 16.8], [0.92, 15.09, 16.98], [5.53, 13.84, 17.04], [0.28, 10.53, 17.07], [2.68, 16.94, 17.16], [0.04, 8.86, 17.36], [4.28, 12.78, 17.85], [6.92, 13.35, 18.06], [4.52, 11.11, 18.15], [1.29, 16.46, 18.17], [5.16, 15.2, 18.23], [0.18, 11.54, 18.42], [6.15, 10.83, 18.57], [2.33, 15.16, 18.96], [8.29, 15.86, 19.11], [3.31, 10.87, 19.3], [7.19, 12.13, 19.35], [3.96, 15.44, 19.38], [1.56, 9.02, 19.47], [4.2, 17.1, 19.68], [8.43, 13.18, 20.15], [5.83, 12.61, 20.42], [8.21, 14.84, 20.44], [2.95, 9.49, 20.5], [7.6, 10.77, 20.55], [4.06, 14.39, 20.68], [6.59, 15.12, 20.89], [1.92, 10.78, 21.31], [4.41, 10.07, 21.44], [1.0, 15.03, 21.52], [5.51, 13.87, 21.69], [0.29, 10.46, 21.7], [2.71, 16.88, 21.73], [0.07, 8.81, 21.92], [4.31, 12.74, 22.5], [6.91, 13.42, 22.77], [4.64, 11.08, 22.75], [1.34, 16.34, 22.76], [5.1, 15.23, 22.81], [0.25, 11.38, 23.15], [6.29, 10.85, 23.02], [2.41, 15.08, 23.53], [8.36, 15.78, 23.64], [3.71, 10.76, 24.12], [7.34, 12.19, 23.93], [4.01, 15.21, 24.13], [1.67, 9.0, 23.97], [4.2, 16.85, 24.67], [0.08, 13.25, 24.72], [6.65, 11.69, 25.34], [8.34, 14.92, 25.14], [2.98, 9.37, 25.07], [4.32, 14.07, 25.26], [6.83, 15.24, 25.72], [1.24, 15.34, 25.96], [6.2, 10.75, 43.67], [8.32, 9.42, 43.8], [8.32, 6.3, 43.79], [8.32, 7.86, 41.89], [6.2, 6.45, 41.8], [6.2, 9.28, 41.8], [6.2, 10.75, 39.79], [8.32, 9.33, 39.83], [8.32, 6.4, 39.83], [8.32, 7.86, 37.81], [6.2, 6.45, 37.81], [6.2, 9.28, 37.81], [6.2, 10.75, 35.8], [8.32, 9.33, 35.8], [8.32, 6.4, 35.8], [8.32, 7.86, 33.79], [6.2, 6.45, 33.79], [6.2, 9.28, 33.79], [6.19, 10.74, 31.79], [8.32, 9.32, 31.77], [8.32, 6.42, 31.78], [8.31, 7.92, 29.78], [6.37, 6.4, 29.6], [6.18, 9.3, 29.75], [6.23, 10.86, 27.78], [8.34, 9.48, 27.91], [9.33, 7.67, 26.88], [6.2, 4.98, 43.67], [8.32, 3.65, 43.8], [8.32, 0.53, 43.79], [8.32, 2.09, 41.89], [6.2, 0.68, 41.8], [6.2, 3.51, 41.8], [6.2, 4.98, 39.79], [8.32, 3.56, 39.83], [8.32, 0.63, 39.83], [8.32, 2.09, 37.81], [6.2, 0.68, 37.81], [6.2, 3.51, 37.81], [6.2, 4.98, 35.8], [8.32, 3.56, 35.8], [8.32, 0.63, 35.8], [8.32, 2.09, 33.79], [6.2, 0.68, 33.79], [6.2, 3.51, 33.79], [6.21, 4.98, 31.71], [8.31, 3.59, 31.76], [8.31, 0.67, 31.76], [8.3, 2.16, 29.69], [6.2, 0.67, 29.78], [6.14, 3.49, 29.72], [5.99, 4.78, 27.59], [-0.12, 4.15, 27.95], [8.35, 0.64, 27.79], [6.2, 16.52, 43.67], [8.32, 15.19, 43.8], [8.32, 12.07, 43.79], [8.32, 13.63, 41.89], [6.2, 12.22, 41.8], [6.2, 15.05, 41.8], [6.2, 16.52, 39.79], [8.32, 15.1, 39.83], [8.32, 12.17, 39.83], [8.32, 13.63, 37.81], [6.2, 12.22, 37.81], [6.2, 15.05, 37.81], [6.2, 16.52, 35.8], [8.32, 15.1, 35.8], [8.32, 12.17, 35.8], [8.32, 13.63, 33.79], [6.2, 12.22, 33.79], [6.2, 15.05, 33.79], [6.21, 16.53, 31.8], [8.31, 15.12, 31.83], [8.31, 12.13, 31.84], [8.3, 13.61, 29.84], [6.21, 12.21, 29.81], [6.18, 15.04, 29.84], [6.19, 16.49, 27.84], [8.29, 15.26, 28.13], [8.37, 12.17, 27.88], [1.96, 10.75, 43.67], [4.08, 9.42, 43.8], [4.08, 6.3, 43.79], [4.08, 7.86, 41.89], [1.96, 6.45, 41.8], [1.96, 9.28, 41.8], [1.96, 10.75, 39.79], [4.08, 9.33, 39.83], [4.08, 6.4, 39.83], [4.08, 7.86, 37.81], [1.96, 6.45, 37.81], [1.96, 9.28, 37.81], [1.96, 10.75, 35.8], [4.08, 9.33, 35.8], [4.08, 6.4, 35.8], [4.08, 7.86, 33.79], [1.96, 6.45, 33.79], [1.96, 9.28, 33.79], [1.98, 10.74, 31.83], [4.09, 9.31, 31.78], [4.09, 6.42, 31.69], [4.12, 7.9, 29.67], [1.8, 6.4, 29.64], [2.0, 9.28, 29.8], [1.95, 10.85, 27.97], [4.08, 9.4, 27.68], [4.09, 6.2, 28.02], [1.96, 4.98, 43.67], [4.08, 3.65, 43.8], [4.08, 0.53, 43.79], [4.08, 2.09, 41.89], [1.96, 0.68, 41.8], [1.96, 3.51, 41.8], [1.96, 4.98, 39.79], [4.08, 3.56, 39.83], [4.08, 0.63, 39.83], [4.08, 2.09, 37.81], [1.96, 0.68, 37.81], [1.96, 3.51, 37.81], [1.96, 4.98, 35.8], [4.08, 3.56, 35.8], [4.08, 0.63, 35.8], [4.08, 2.09, 33.79], [1.96, 0.68, 33.79], [1.96, 3.51, 33.79], [1.96, 4.99, 31.75], [4.09, 3.57, 31.78], [4.09, 0.62, 31.8], [4.09, 2.03, 29.76], [1.95, 0.71, 29.87], [2.01, 3.48, 29.79], [2.19, 4.82, 27.8], [4.04, 3.37, 27.72], [4.04, 0.51, 27.77], [1.96, 16.52, 43.67], [4.08, 15.19, 43.8], [4.08, 12.07, 43.79], [4.08, 13.63, 41.89], [1.96, 12.22, 41.8], [1.96, 15.05, 41.8], [1.96, 16.52, 39.79], [4.08, 15.1, 39.83], [4.08, 12.17, 39.83], [4.08, 13.63, 37.81], [1.96, 12.22, 37.81], [1.96, 15.05, 37.81], [1.96, 16.52, 35.8], [4.08, 15.1, 35.8], [4.08, 12.17, 35.8], [4.08, 13.63, 33.79], [1.96, 12.22, 33.79], [1.96, 15.05, 33.79], [1.95, 16.53, 31.84], [4.09, 15.11, 31.82], [4.09, 12.14, 31.81], [4.09, 13.64, 29.79], [1.96, 12.23, 29.89], [1.96, 15.0, 29.93], [1.92, 16.48, 28.05], [4.05, 15.25, 27.98], [4.05, 12.07, 27.92]], "largest_force_eV_per_A": 0.158}, "notes_on_the_results": {"warnings": ["The slab of As₂O₅ carries a field, by which its levels are put 0.33 eV higher at the interface than in its middle. The values are less sure for that.", "As₂O₅'s bare levels, and so the dipole, are those of its partly filled plane, and may be far from a real surface's. So may the line-up, where the crystals hardly bond.", "The slab of SrF₂ carries a field, by which its levels are put 0.18 eV higher at the interface than in its middle. The values are less sure for that.", "The joined cell has next to no gap in r²SCAN, so the offsets depend on how the states there are filled.", "The joined cell has rearranged, moving an atom of O in As₂O₅ by 1.3 Å and an atom of F in SrF₂ by 1.8 Å, and another search could end elsewhere.", "Relaxation hadn't settled in the joined cell (0.16 eV/Å)."]}, "run_times": ["structure search with the learned potential PET-MAD and D3 (386 atoms): 2,834 s on 16 vCPUs (AMD EPYC).", "r²SCAN+rVV10 potentials and edges of a bulk crystal in our DFT code, 2 runs (3 to 28 atoms): 8 to 23 s each on 16 vCPUs (Intel Xeon).", "HSE06 band edges of a bulk crystal in our DFT code (28 atoms): 14 s on 60 vCPUs (AMD EPYC).", "HSE06 band edges of a bulk crystal in our DFT code (3 atoms): 9 s on 16 vCPUs (Intel Xeon).", "r²SCAN+rVV10 relaxation of a slab in our DFT code, 12 runs (162 to 386 atoms): 191 to 4,140 s each on 16 vCPUs (AMD EPYC, Intel Xeon).", "r²SCAN+rVV10 single point of a slab in our DFT code, 3 runs (386 atoms): 621 to 977 s each on 60 vCPUs (AMD EPYC, Intel Xeon).", "r²SCAN+rVV10 single point of a slab in our DFT code, 4 runs (162 to 224 atoms): 222 to 435 s each on 16 vCPUs (AMD EPYC, Intel Xeon).", "r²SCAN+rVV10 relaxation of a slab in our DFT code, with no result as it stopped with an error, 2 runs: 1,474 to 2,345 s each on 16 vCPUs (AMD EPYC, Intel Xeon)."]}